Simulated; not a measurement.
{"material": "F-43m Li₂AgSb(110) on C2/c SrAl₄O₇(001)", "family": "junctions of semiconductors and insulators", "design": {"substrate": "SrAl4O7", "film": "Li2AgSb", "fit": 1}, "method": "One abrupt interface between two stoichiometric slabs in vacuum, at 0 K, with the film strained to the substrate. Indices are on the axes of each space group's standard setting. Each crystal was relaxed beforehand in r²SCAN+rVV10 in VASP. The learned potential PET-MAD ranked its faces and endings, and with D3 chose the arrangement, and but for magnetic metals and some other magnets set the film's thinning and inner displacements and each slab's far face, which DFT holds as they are. r²SCAN+rVV10 in our DFT code (PAW, 480 eV, dipole correction) relaxed up to 6 Å on each side of the interface, and the same atoms of each slab alone, for up to three pairs of endings. The values are those of the pair with the highest work of separation less the cost of its two cuts, which is the potential's less what the bare slabs gain in DFT. Band edges are those of the unstrained bulk crystals in HSE06, plus any spin–orbit shift from r²SCAN in VASP, lined up by the atoms' potentials in each slab's middle, and followed to the interface along any field there.", "check_against_measurements": {"summary": "The valence offsets were compared with published measurements on 103 pairs, whatever face was measured, and the conduction offsets on 40, many of them derived from measured gaps. They were 0.91 and 0.93 eV off (root mean square). Half of the valence offsets were within 0.38 eV, but 19 missed by over 1 eV, and the worst by 3.9 eV. Sorted afterwards, those with a face that is said to be made neutral by a partly filled plane, or with a warning of a field, did no better than predicting no change, and those with a gap of over 6 eV were about 1.2 eV off. The work and the dipole are unchecked. About a fifth of the library was added after this comparison: most of its magnets, ordered alloys and semimetals, every crystal of over 24 atoms, and those with Pr, Nd or a noble gas.", "properties": {"valence offset": {"bar": "missed, with a mean error in a change of 0.92 eV, against a bar of 0.35 and 1.76 for predicting no change", "least_change_taken_as_resolved": "0.95 eV"}, "conduction offset": {"bar": "missed, with a mean error in a change of 0.70 eV, against a bar of 0.35 and 1.42 for predicting no change", "least_change_taken_as_resolved": "0.95 eV"}}}, "known_limit": "Our DFT code often warns that a k-mesh, which is shifted off Γ, lacks the crystal's symmetry. For 107 bulk crystals with that warning, the HSE06 gaps were within 0.1 eV of VASP's. Its effect on the slabs is untested.", "warnings": ["Nothing tests how far the two crystals would react in time, or whether this interface could be grown. Other faces, endings or oxygen contents can give very different values."], "caution": "Some of these results are doubtful; see the notes after them.", "substrate": {"formula": "SrAl4O7", "space_group": "C2/c", "lattice_lengths_A": [13.008, 9.011, 5.534], "face": "(001)", "cells_in_the_ending": 1, "outer_planes_before_relaxing": "O₂, AlO at 0.7 Å, SrAl₂O at 1.1 Å, AlO at 1.4 Å", "on_the_relaxed_bare_face": "each element's outermost atom lies at a depth of 0.0 Å for O, 0.6 Å for Sr and 0.7 Å for Al", "hse06_gap_eV": 5.59, "r2scan_rvv10_gap_without_spin_orbit_coupling_eV": 4.42, "spin_orbit_coupling_included": true, "bare_ionisation_energy_eV": 7.28, "bare_electron_affinity_eV": 1.68}, "film": {"formula": "Li2AgSb", "space_group": "F-43m", "lattice_lengths_A": [6.583, 6.583, 6.583], "face": "(110)", "cells_in_the_ending": 1, "outer_planes_before_relaxing": "Li₂AgSb, Li₂AgSb at 2.3 Å", "on_the_relaxed_bare_face": "each element's outermost atom lies at a depth of 0.0 Å for Li, 1.5 Å for Sb and 1.9 Å for Ag", "note": "The lattice lengths are the unstrained crystal's, and the bare levels the strained film's.", "hse06_gap_eV": 0.67, "r2scan_rvv10_gap_without_spin_orbit_coupling_eV": 0.7, "spin_orbit_coupling_included": true, "bare_ionisation_energy_eV": 2.65, "bare_electron_affinity_eV": 1.99}, "fit": "2 cells of Li₂AgSb(110) on 1 of SrAl₄O₇(001), with [1-1-2] along [1-10], in 58.6 Å² and 164 atoms; the film is strained by −1.2% and −3.2% in the plane and +0.7% along its normal", "values": {"valence_offset_eV": 4.38, "conduction_offset_eV": -0.55, "work_of_separation_J_per_m2": 1.4, "shortest_distance_across_A": 1.77, "interface_dipole_eV": -0.24, "alignment": "straddling (type I), with the lower conduction edge in Li₂AgSb and the higher valence edge in Li₂AgSb"}, "standard_errors": {}, "definitions": {"valence_offset_eV": "The film's valence edge less the substrate's.", "conduction_offset_eV": "The film's conduction edge less the substrate's.", "work_of_separation_J_per_m2": "The energy to part the interface into two relaxed slabs, with the film still strained.", "shortest_distance_across_A": "The shortest distance between an atom of the substrate and one of the film.", "interface_dipole_eV": "How far joining raises the film's levels against the substrate's, from where a common vacuum level puts them."}, "search": ["the learned potential PET-MAD, with D3's dispersion, relaxed 32 placings, and has a work of separation of 1.56 J/m² for this one", "SrAl₄O₇ ends, before relaxing and in one cell of its face, in O₂, AlO at 0.7 Å, SrAl₂O at 1.1 Å, AlO at 1.4 Å", "Li₂AgSb ends, before relaxing and in one cell of its face, in Li₂AgSb, Li₂AgSb at 2.3 Å"], "other_endings": [], "bonding": "shortest distance across 1.77 Å (Li–O, the film's atom first); contacts within 1.17 times their covalent radii and 0.7 Å of both atoms' shortest: Li–O 10.2 per nm² at 1.77–2.12 Å, Li–Al 1.7 per nm² at 2.45 Å, Sb–Al 3.4 per nm² at 2.63–2.64 Å, Ag–Sr 1.7 per nm² at 3.27 Å", "structure": {"cell_A": [[7.912, 0.0, 0.0], [2.78, 7.408, 0.0], [0.0, 0.0, 53.76]], "symbols": "O O O Al Al Sr O Al Al O O O O O O Al Al Sr O Al Al O O O O O O Al Al Sr O Al Al O O O O O O Al Al Sr O Al Al O O O O O O Al Al Sr O Al Al O O O O O O Al Al Sr O Al Al O O O O O O Al Al Sr O Al Al O O O Li Li Ag Sb Li Li Ag Sb Li Li Ag Sb Li Li Ag Sb Li Li Ag Sb Li Li Ag Sb Li Li Ag Sb Li Li Ag Sb Li Li Ag Sb Li Li Ag Sb Li Li Ag Sb Li Li Ag Sb Li Li Ag Sb Li Li Ag Sb Li Li Ag Sb Li Li Ag Sb Li Li Ag Sb Li Li Ag Sb Li Li Ag Sb Li Li Ag Sb", "substrate_atoms": 84, "positions_from_the_learned_potential_A": [[5.51, 3.32, 6.51], [0.53, 1.31, 6.67], [4.46, 6.04, 7.03], [1.6, 2.3, 7.47], [8.68, 5.45, 7.93], [5.15, 1.32, 7.28], [9.41, 6.73, 7.11], [3.2, 7.11, 7.32], [5.34, 4.66, 7.53], [1.52, 3.93, 7.88], [6.95, 5.38, 8.16], [2.77, 1.57, 8.51], [4.82, 4.06, 9.17], [3.34, 7.3, 9.21], [6.14, 1.51, 9.61], [2.12, 0.54, 9.8], [7.03, 5.62, 9.93], [2.61, 3.8, 10.12], [8.83, 5.98, 9.77], [6.98, 0.09, 10.11], [5.64, 3.02, 10.28], [6.07, 6.9, 10.52], [6.92, 4.13, 10.89], [1.73, 1.63, 11.13], [4.56, 2.73, 11.64], [7.34, 0.22, 11.9], [2.95, 4.88, 12.29], [0.64, 1.4, 12.48], [7.2, 4.34, 12.64], [3.81, 0.55, 12.72], [8.05, 5.86, 12.72], [9.77, 6.11, 12.8], [4.13, 3.82, 12.96], [7.98, 2.88, 13.15], [5.67, 4.54, 13.54], [1.51, 0.62, 13.8], [3.53, 2.87, 14.3], [10.07, 6.36, 14.56], [4.98, 0.61, 14.95], [3.69, 7.08, 15.14], [5.96, 4.78, 15.3], [1.23, 2.94, 15.38], [7.68, 5.04, 15.38], [8.53, 6.56, 15.46], [4.39, 2.09, 15.62], [4.87, 6.02, 15.81], [5.61, 3.27, 16.19], [0.48, 0.76, 16.46], [3.3, 1.86, 16.96], [8.86, 6.75, 17.22], [1.69, 4.01, 17.6], [7.3, 0.53, 17.8], [5.94, 3.46, 17.96], [5.33, 7.09, 18.04], [6.79, 4.98, 18.04], [8.51, 5.24, 18.11], [2.87, 2.94, 18.27], [6.72, 2.01, 18.47], [4.41, 3.67, 18.85], [3.04, 7.18, 19.13], [2.27, 2.03, 19.64], [8.81, 5.5, 19.89], [6.44, 7.12, 20.29], [2.41, 6.25, 20.46], [4.69, 3.9, 20.61], [7.89, 2.1, 20.67], [6.42, 4.17, 20.69], [7.27, 5.69, 20.77], [3.14, 1.22, 20.93], [3.59, 5.15, 21.12], [4.38, 2.36, 21.49], [9.86, 7.39, 21.72], [2.06, 0.99, 22.31], [7.61, 5.88, 22.54], [8.5, 3.25, 23.12], [8.88, 7.05, 23.15], [4.67, 2.53, 23.27], [4.24, 6.15, 23.25], [5.58, 3.99, 23.28], [7.24, 4.38, 23.47], [1.77, 2.08, 23.64], [5.24, 1.0, 23.9], [3.19, 3.04, 24.1], [9.92, 6.18, 24.23], [0.11, 0.02, 47.12], [5.76, 6.67, 46.89], [3.09, 2.07, 46.81], [3.02, 4.77, 47.25], [4.32, 0.19, 44.77], [9.69, 6.65, 44.64], [4.25, 5.62, 44.79], [1.57, 1.03, 44.77], [0.26, 0.12, 42.41], [5.66, 6.6, 42.41], [2.92, 1.96, 42.41], [3.0, 4.75, 42.41], [1.65, 3.82, 40.07], [9.61, 6.6, 40.07], [4.31, 5.66, 40.07], [1.61, 1.05, 40.07], [0.26, 0.12, 37.72], [5.66, 6.6, 37.72], [2.92, 1.96, 37.72], [3.0, 4.75, 37.72], [4.22, 0.12, 35.38], [9.61, 6.6, 35.38], [4.31, 5.66, 35.38], [1.61, 1.05, 35.38], [0.26, 0.12, 33.04], [5.66, 6.6, 33.04], [2.92, 1.96, 33.04], [3.0, 4.75, 33.03], [4.22, 0.12, 30.69], [9.61, 6.6, 30.69], [4.31, 5.66, 30.69], [1.61, 1.05, 30.69], [0.24, 0.13, 28.41], [5.87, 6.68, 28.5], [2.87, 1.92, 28.34], [2.99, 4.71, 28.39], [4.29, 0.32, 25.5], [9.84, 6.57, 26.02], [4.62, 5.78, 26.49], [1.39, 1.04, 26.05], [5.46, 3.72, 47.12], [8.32, 2.96, 46.89], [8.43, 5.78, 46.81], [5.58, 1.06, 47.25], [1.75, 3.9, 44.77], [4.34, 2.95, 44.64], [6.81, 1.92, 44.79], [6.92, 4.73, 44.77], [5.61, 3.82, 42.41], [8.22, 2.89, 42.41], [8.27, 5.66, 42.41], [5.56, 1.05, 42.41], [4.22, 0.12, 40.07], [4.27, 2.89, 40.07], [6.88, 1.96, 40.07], [6.95, 4.75, 40.07], [5.61, 3.82, 37.72], [8.22, 2.89, 37.72], [8.27, 5.66, 37.72], [5.56, 1.05, 37.72], [1.65, 3.82, 35.38], [4.27, 2.89, 35.38], [6.88, 1.96, 35.38], [6.95, 4.75, 35.38], [5.61, 3.82, 33.04], [8.22, 2.89, 33.04], [8.27, 5.66, 33.04], [5.56, 1.05, 33.03], [1.65, 3.82, 30.69], [4.27, 2.89, 30.69], [6.88, 1.96, 30.69], [6.95, 4.75, 30.69], [5.65, 3.81, 28.28], [8.42, 3.06, 28.04], [8.36, 5.71, 28.44], [5.49, 1.04, 28.39], [1.86, 4.42, 24.37], [3.67, 3.1, 26.0], [6.71, 2.1, 26.21], [7.14, 4.83, 26.09]], "relaxed_positions_A": [[5.51, 3.32, 6.51], [0.53, 1.31, 6.67], [4.46, 6.04, 7.03], [1.6, 2.3, 7.47], [8.68, 5.45, 7.93], [5.15, 1.32, 7.28], [9.41, 6.73, 7.11], [3.2, 7.11, 7.32], [5.34, 4.66, 7.53], [1.52, 3.93, 7.88], [6.95, 5.38, 8.16], [2.77, 1.57, 8.51], [4.82, 4.06, 9.17], [3.34, 7.3, 9.21], [6.14, 1.51, 9.61], [2.12, 0.54, 9.8], [7.03, 5.62, 9.93], [2.61, 3.8, 10.12], [8.83, 5.98, 9.77], [6.98, 0.09, 10.11], [5.64, 3.02, 10.28], [6.07, 6.9, 10.52], [6.92, 4.13, 10.89], [1.73, 1.63, 11.13], [4.56, 2.73, 11.64], [7.34, 0.22, 11.9], [2.95, 4.88, 12.29], [0.64, 1.4, 12.48], [7.2, 4.34, 12.64], [3.81, 0.55, 12.72], [8.05, 5.86, 12.72], [9.77, 6.11, 12.8], [4.13, 3.82, 12.96], [7.98, 2.88, 13.15], [5.67, 4.54, 13.54], [1.51, 0.62, 13.8], [3.53, 2.87, 14.3], [10.07, 6.36, 14.56], [4.98, 0.61, 14.95], [3.69, 7.08, 15.14], [5.96, 4.78, 15.3], [1.23, 2.94, 15.38], [7.68, 5.04, 15.38], [8.53, 6.56, 15.46], [4.39, 2.09, 15.62], [4.87, 6.02, 15.81], [5.61, 3.27, 16.19], [0.48, 0.76, 16.46], [3.3, 1.86, 16.96], [8.86, 6.75, 17.22], [1.69, 4.01, 17.6], [7.3, 0.53, 17.8], [5.94, 3.46, 17.96], [5.33, 7.09, 18.04], [6.79, 4.98, 18.04], [8.51, 5.24, 18.11], [2.87, 2.94, 18.27], [6.72, 2.01, 18.47], [4.41, 3.67, 18.85], [3.04, 7.16, 19.11], [2.27, 2.0, 19.62], [8.8, 5.49, 19.88], [6.44, 7.1, 20.29], [2.41, 6.25, 20.46], [4.71, 3.9, 20.62], [7.89, 2.11, 20.71], [6.43, 4.16, 20.66], [7.27, 5.68, 20.79], [3.13, 1.21, 20.92], [3.61, 5.15, 21.11], [4.37, 2.35, 21.47], [9.83, 7.4, 21.7], [2.05, 1.01, 22.3], [7.61, 5.85, 22.55], [8.5, 3.25, 23.13], [8.87, 7.04, 23.14], [4.66, 2.53, 23.25], [4.25, 6.15, 23.26], [5.59, 3.98, 23.23], [7.24, 4.38, 23.52], [1.76, 2.07, 23.66], [5.21, 0.98, 23.88], [3.19, 3.05, 24.09], [9.93, 6.19, 24.21], [0.12, 0.02, 47.15], [5.76, 6.68, 46.92], [3.09, 2.08, 46.84], [3.02, 4.77, 47.28], [4.32, 0.2, 44.81], [9.69, 6.66, 44.67], [4.25, 5.63, 44.82], [1.58, 1.04, 44.81], [0.27, 0.13, 42.45], [5.66, 6.6, 42.45], [2.92, 1.97, 42.45], [3.0, 4.76, 42.44], [1.66, 3.83, 40.1], [9.62, 6.6, 40.1], [4.31, 5.67, 40.1], [1.61, 1.06, 40.1], [0.27, 0.13, 37.76], [5.66, 6.6, 37.76], [2.92, 1.97, 37.76], [3.0, 4.76, 37.76], [4.22, 0.13, 35.41], [9.62, 6.6, 35.41], [4.31, 5.67, 35.41], [1.61, 1.06, 35.41], [0.27, 0.13, 33.07], [5.66, 6.6, 33.07], [2.92, 1.97, 33.07], [3.0, 4.76, 33.07], [4.22, 0.13, 30.72], [9.62, 6.6, 30.72], [4.31, 5.67, 30.72], [1.61, 1.06, 30.72], [0.23, 0.14, 28.43], [5.86, 6.66, 28.57], [2.88, 1.92, 28.39], [3.01, 4.71, 28.4], [4.3, 0.29, 25.51], [9.82, 6.57, 26.01], [4.59, 5.76, 26.49], [1.44, 1.01, 26.05], [5.46, 3.73, 47.15], [8.33, 2.97, 46.92], [8.44, 5.78, 46.84], [5.59, 1.07, 47.28], [1.76, 3.9, 44.81], [4.35, 2.96, 44.67], [6.82, 1.93, 44.82], [6.92, 4.74, 44.81], [5.61, 3.83, 42.45], [8.23, 2.9, 42.45], [8.27, 5.67, 42.45], [5.57, 1.06, 42.44], [4.22, 0.13, 40.1], [4.27, 2.9, 40.1], [6.88, 1.97, 40.1], [6.96, 4.76, 40.1], [5.61, 3.83, 37.76], [8.23, 2.9, 37.76], [8.27, 5.67, 37.76], [5.57, 1.06, 37.76], [1.66, 3.83, 35.41], [4.27, 2.9, 35.41], [6.88, 1.97, 35.41], [6.96, 4.76, 35.41], [5.61, 3.83, 33.07], [8.23, 2.9, 33.07], [8.27, 5.67, 33.07], [5.57, 1.06, 33.07], [1.66, 3.83, 30.72], [4.27, 2.9, 30.72], [6.88, 1.97, 30.72], [6.96, 4.76, 30.72], [5.64, 3.8, 28.33], [8.42, 3.07, 28.12], [8.38, 5.72, 28.49], [5.49, 1.05, 28.37], [1.86, 4.43, 24.34], [3.67, 3.08, 26.01], [6.79, 2.11, 26.23], [7.12, 4.86, 26.11]], "largest_force_eV_per_A": 0.048}, "notes_on_the_results": {"warnings": ["Alone, the slab of SrAl₄O₇ has states deep in its gap, as a face that isn't fully reconstructed does. Its bare levels, the dipole and the work may therefore be far from a real surface's, and so may the line-up where the crystals hardly bond.", "The joined cell has rearranged, moving an atom of Li in Li₂AgSb by 1.8 Å, and another search could end elsewhere.", "Alone, the slab of Li₂AgSb has rearranged, moving an atom of Li by 2.0 Å. Its bare levels are that slab's, and the work is measured against it."]}, "run_times": ["structure search with the learned potential PET-MAD and D3 (164 atoms): 397 s on 16 vCPUs (AMD EPYC).", "r²SCAN+rVV10 potentials and edges of a bulk crystal in our DFT code, 2 runs (4 to 24 atoms): 6 s each on 16 vCPUs (AMD EPYC).", "HSE06 band edges of a bulk crystal in our DFT code, 2 runs (4 to 24 atoms): 9 to 15 s each on 16 vCPUs (AMD EPYC).", "r²SCAN+rVV10 relaxation of a slab in our DFT code, 3 runs (80 to 164 atoms): 44 to 438 s each on 16 vCPUs (Intel Xeon).", "r²SCAN+rVV10 single point of a slab in our DFT code, 3 runs (80 to 164 atoms): 37 to 393 s each on 16 vCPUs (AMD EPYC, Intel Xeon)."]}